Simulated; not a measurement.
{"series": "Core-level shifts of the host's atoms around a guest on a site of Zr next to a vacancy of Zr in monoclinic ZrO₂", "what_changes": "the guest and the charge, and with them at times the shape or the kind of site", "about": "These values are gathered from the members' own records, and the series may have further members that aren't given here. A pair of members is compared in the methods that have both. The methods disagree on it if two put it in opposite orders, each by more than any stated margin, and it's otherwise too close to tell if one is within that margin. Signs are counted likewise. A percentage is null where the mean size is within the margin. Agreement between methods doesn't show that they're right.", "quantities": [{"quantity": "the O 1s shift of any O that is bonded to H, or else of the defect's own O, or else of the one whose bonds it changes most, or if our count of bonds finds none, of the one within 5.5 Å that has the largest initial-state shift, against its own site in the perfect crystal (or, if it's on none, the mean of the sites), in eV", "methods_and_checks": ["Each is a ΔSCF shift in VASP, with a whole core hole, on r²SCAN's structure in a cell of 144 sites, and is positive for a higher binding energy. A small v is a vacancy. This method missed its lab check: r²SCAN's shifts of hosts' atoms were a mean 56% off those measured for the same bonds at surfaces, at interfaces and in films, mostly too large at charged defects and too small at neutral ones, and its shifts of guests were 89% off. That of Si–H in silicon had the wrong sign, and no metal's line was checked."], "members": [{"member": "Nb_Zr–v_Zr(-3)", "note": "The O is on or near a site of its own, 1.9 Å from the nearest part of the defect, and has 1 Nb at 1.86 Å and 1 Zr at 2.03 Å.", "r²SCAN": -0.62, "HSE06": -0.64, "PBEsol": -0.63}, {"member": "Ta_Zr–v_Zr(-3)", "note": "The O is on or near a site of its own, 1.9 Å from the nearest part of the defect, and has 1 Ta at 1.89 Å and 1 Zr at 2.00 Å.", "r²SCAN": -0.72, "HSE06": -0.75, "PBEsol": -0.72}], "agreement": {"margin": 0.1, "all methods": {"on_each_member's_sign": {"agree": 2, "disagree": 0}, "on_each_pair's_order": {"agree": 0, "disagree": 0, "too_close_to_tell": 1}}, "HSE06 against r²SCAN": {"on_each_member's_sign": {"agree": 2, "disagree": 0}, "on_each_pair's_order": {"agree": 0, "disagree": 0, "too_close_to_tell": 1}, "mean_difference": -0.025, "mean_absolute_difference_as_percent_of_the_mean_size": 3.7, "mean_absolute_difference_in_changes_between_members_as_percent_of_their_mean_size": null}, "PBEsol against r²SCAN": {"on_each_member's_sign": {"agree": 2, "disagree": 0}, "on_each_pair's_order": {"agree": 0, "disagree": 0, "too_close_to_tell": 1}, "mean_difference": -0.005, "mean_absolute_difference_as_percent_of_the_mean_size": 0.7, "mean_absolute_difference_in_changes_between_members_as_percent_of_their_mean_size": null}}}]}